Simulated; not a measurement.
{"property": "how strain changes a point defect's energies", "host": "rhombohedral LaAlO3", "formula": "LaAlO3", "defect": "Ca on a site of La paired with Mg on a site of Al", "symbol": "Ca_La–Mg_Al", "method": "Plane-wave PAW DFT, in a supercell of 160 sites with one k-point away from Γ, Gaussian smearing of 0.01 eV and no symmetry, at 0 K and without vibrations, dispersion or spin–orbit coupling. Each charge starts from its own lowest site, structure and spin, which a search of many sites, rebonded shapes and random moves had found in r²SCAN and HSE06, without strain and with an older build. HSE06 relaxed the atoms to 0.005 eV/Å without strain, and to 0.01 at each strain of the series. DD-r²SCAN and r²SCAN each moved the atoms again, without strain. Each method has its own lattice and elastic constants, and its cutoff's middle is 510 eV in HSE06, 570 eV in DD-r²SCAN and 570 eV in r²SCAN. DD-r²SCAN is a dielectric-dependent global hybrid on r²SCAN, whose 22.6% of exact exchange is the inverse of r²SCAN's optical permittivity. Each relaxed cell was searched for lower electronic states. A strained one starts from the unstrained structure and magnetic order, so another form may come lower under strain. Dipoles come from the stress less the perfect supercell's, averaged over the defect's own symmetry. Charged formation energies have Kumagai and Oba's correction, with r²SCAN's static permittivity and its slope in the strain. Their dipoles take the band edge's own slope, in place of the program's estimated offset.", "known_error": "Against measurements, and as a share of their mean size, HSE06 missed the volumes of 12 dopants in Si, Ge, GaAs and diamond by 20% on average, the pressure shifts of 16 levels in Si, Ge, GaAs and InP by 19%, and the traceless dipoles of 6 defects in Si and diamond by 26%, with every clear sign right. Most of those levels' shifts are largely the band's own. No other host was checked, and so no oxide or nitride.", "definitions": "Strain and stress are positive in tension. The conventional cell's a lies along x and its b in the plane of x and y, and tensors are listed as xx, yy, zz, yz, xz and xy. The elastic dipole is minus the formation energy's slope in the strain, with the atoms' chemical potentials fixed. The relaxation volume is that energy's slope in the pressure, where 1 Å³ is 6.24 meV/GPa. It's the crystal's change of volume at a fixed number of sites. An atom's listed neighbours are only its nearest, and may leave out bonds that are over about a tenth longer. A charged defect's values depend on where its electrons go, and have the Fermi level tied to the valence band's top unless they name the conduction band. Where a strain splits either edge, dipoles and slopes take its mean, while the series takes the highest valence state and the lowest conduction one. Under biaxial strain the crystal is a film on the named plane with a free face, and under uniaxial stress a bar along the named direction with free sides, both by linear elasticity. Slopes are for the printed orientation under each equivalent plane or direction. The series takes at each sign the one that lowers the energy most, as if the defect could turn. Each charge is oriented and turned by itself, so the difference of two charges' printed slopes needn't be a level's. The values hold only for the printed form and its copies under the host's symmetry. Any form on an unlike site or along an unlike bond wasn't strained, though it can lie close in energy and have slopes of the other sign.", "notes": ["This host's stress is far from linear in a strain of 1%, so its elastic constants, and the volumes and slopes that rest on them, are rough.", "At the charge -2: In the search this pair lay above its separated parts at every Fermi level, so it isn't bound, and would last only while they can't move.", "By the search it can also take the charge +1 and +2, at which it wasn't strained.", "In HSE06 a first series tipped the charge 0 into a form that is 0.04 eV lower even without strain, and all its values are for that form.", "At a biaxial strain of +1% in HSE06, the charge 0 may have changed its form, as an atom moved 0.81 Å and its energy is 46 meV lower than the stresses account for.", "At a uniaxial strain of +1% in HSE06, the charge 0 may have changed its form, as an atom moved 0.19 Å and its energy is 16 meV higher than the stresses account for.", "The series has no value for the charge 0 at a biaxial strain of -2% and a biaxial strain of +2%, since the whole supercell distorted, so the strained host may not be stable around it.", "At a biaxial strain of -2% in HSE06, the charge -2 may have changed its form, as its energy is 40 meV lower than the stresses account for."], "host_crystal": {"space_group": "R-3c", "a_b_c_Å": {"HSE06": [5.359, 5.359, 13.07], "DD-r²SCAN": [5.341, 5.341, 13.046], "r²SCAN": [5.369, 5.369, 13.111]}, "volume_per_atom_Å3": {"HSE06": 10.83, "DD-r²SCAN": 10.74, "r²SCAN": 10.91}, "bulk_modulus_GPa": {"HSE06": 200, "DD-r²SCAN": 211, "r²SCAN": 200}, "elastic_constants_in_HSE06_GPa": {"C11": 333, "C12": 166, "C13": 95, "C14": 47, "C24": -47, "C33": 425, "C44": 115, "C56": 47, "C66": 83}, "band_gap_eV": {"HSE06": 5.46, "DD-r²SCAN": 6.22, "r²SCAN": 4.39}, "gap_under_pressure_meV_per_GPa": {"HSE06": -9.1, "DD-r²SCAN": -8.3, "r²SCAN": -5.9}, "dipole_to_add_per_unit_charge_for_the_conduction_band_in_HSE06_eV": [-3.9, -3.9, 2.6, 0.0, 0.0, 0.0]}, "states": [{"charge": 0, "net_spin_μB": 0, "structure_in_HSE06": {"point_group_within_0.1_Å": "1", "in_words": "One Ca has 8 O at 2.29 to 2.69 Å and 4 Al at 2.99 to 3.25 Å, and lies 0.35 Å from a site of La, which in the perfect crystal has 12 neighbours at a mean 2.68 Å. One Mg has 5 O at 1.94 to 2.00 Å, and lies on a site of Al, which in the perfect crystal has 6 neighbours at a mean 1.90 Å. One O lies between the sites, with 1 O at 1.48 Å, 1 Al at 1.89 Å, 1 Ca at 2.29 Å and 1 La at 2.49 Å. A site of O, which in the perfect crystal has 6 neighbours at a mean 2.42 Å, is empty, with 1 Mg at 1.96 Å, 1 Al at 2.04 Å, 1 La at 2.59 Å, 1 La at 2.77 Å, 1 La at 2.96 Å and 1 Ca at 2.97 Å from its middle. The host's other largest moves are O by 0.42 Å, O by 0.37 Å, O by 0.33 Å and O by 0.31 Å.", "nearest_atoms_Å": ["O 0.93 0.00 0.45", "Ca -0.90 0.31 1.79", "Mg -0.65 0.36 -1.67", "O 1.87 0.20 1.58", "Al 2.18 -1.41 0.52", "O -1.89 1.06 -2.98", "O -0.58 2.07 -0.72", "O -2.05 -0.34 -0.48", "O 0.98 0.87 -2.68", "O -0.51 -1.45 -2.50", "O -1.86 2.47 1.63", "O 1.98 -2.63 -0.77", "O -0.55 -1.17 3.68", "O -3.38 0.20 1.77", "La 2.09 1.95 -0.59", "O -2.06 1.07 3.92", "O -1.86 -2.06 1.51", "La -0.68 -2.86 -0.53", "O 0.62 1.27 3.78", "La 2.10 -1.26 -2.83"]}, "Bader_charges_and_volumes_in_HSE06": "Ca +1.62 e and 11.1 Å³; Mg +1.74 e and 4.4 Å³; O -0.84 e and 11.2 Å³; the perfect host's Al +2.59 e and 3.1 Å³; the perfect host's La +2.19 e and 16.3 Å³; the perfect host's O -1.59 e and 11.6 Å³", "relaxation_volume_Å3": {"HSE06": 8.0, "DD-r²SCAN": 7.6, "r²SCAN": 7.5}, "slopes_of_the_formation_energy": {"meV_per_%_of_biaxial_strain": {"(0 0 1)": {"HSE06": -69, "DD-r²SCAN": -110, "r²SCAN": -97}}, "meV_per_%_of_strain_under_uniaxial_stress": {"[1 0 0]": {"HSE06": 69, "DD-r²SCAN": 44, "r²SCAN": 50}, "[1 1 0]": {"HSE06": 5, "DD-r²SCAN": -24, "r²SCAN": -15}, "[0 1 0]": {"HSE06": -119, "DD-r²SCAN": -97, "r²SCAN": -101}}}}, {"charge": -2, "net_spin_μB": 0, "structure_in_HSE06": {"point_group_within_0.1_Å": "3", "in_words": "One Ca has 3 O at 2.49 Å, 6 O at 2.68 to 2.76 Å, 3 O at 2.92 Å, 1 Mg at 3.19 Å and 3 Al at 3.25 Å, and lies on a site of La, which in the perfect crystal has 12 neighbours at a mean 2.68 Å. One Mg has 6 O at 1.99 to 2.01 Å, and lies on a site of Al, which in the perfect crystal has 6 neighbours at a mean 1.90 Å.", "nearest_atoms_Å": ["Ca 0.00 0.00 1.60", "Mg 0.00 0.00 -1.60", "O 1.31 -1.01 -0.50", "O 0.22 1.65 -0.51", "O -1.54 -0.63 -0.51", "O -0.22 -1.62 -2.76", "O -1.29 1.00 -2.76", "O 1.51 0.62 -2.76", "O 2.49 0.01 1.66", "O -1.25 2.15 1.66", "O -1.24 -2.16 1.66", "O 0.18 -1.56 3.86", "O 1.26 0.94 3.86", "O -1.45 0.62 3.86", "O 1.47 -2.52 1.69", "O 1.45 2.53 1.68", "O -2.92 -0.01 1.69", "Al 2.68 -1.55 0.58", "Al 0.00 3.09 0.58", "Al -2.68 -1.54 0.58"]}, "Bader_charges_and_volumes_in_HSE06": "Ca +1.64 e and 11.7 Å³; Mg +1.74 e and 4.0 Å³", "elastic_dipole_eV": {"HSE06": [7.9, 7.9, 7.6, 0.0, 0.0, 0.0], "DD-r²SCAN": [7.7, 7.7, 7.3, 0.0, 0.0, 0.0], "r²SCAN": [7.2, 7.2, 6.9, 0.0, 0.0, 0.0]}, "relaxation_volume_Å3": {"HSE06": 6.2, "DD-r²SCAN": 5.7, "r²SCAN": 5.7}, "relaxation_volume_with_the_Fermi_level_at_the_conduction_band_Å3": {"HSE06": 9.1, "DD-r²SCAN": 8.4, "r²SCAN": 7.6}, "slopes_of_the_formation_energy": {"meV_per_%_of_biaxial_strain": {"(0 0 1)": {"HSE06": -123, "DD-r²SCAN": -121, "r²SCAN": -113}}, "meV_per_%_of_strain_under_uniaxial_stress": {"[1 0 0], [1 1 0], [0 1 0]": {"HSE06": -27, "DD-r²SCAN": -28, "r²SCAN": -25}}}}], "levels": [{"transition": "(0/-2)", "notes": ["In r²SCAN it lies outside the gap."], "above_the_valence_band_eV": {"HSE06": 0.69, "DD-r²SCAN": 1.02, "r²SCAN": -0.14}, "growth_of_its_distance_from_the_valence_band_meV_per_GPa": {"HSE06": -6, "DD-r²SCAN": -6, "r²SCAN": -6}, "growth_of_its_distance_from_the_conduction_band_meV_per_GPa": {"HSE06": -3, "DD-r²SCAN": -3, "r²SCAN": 0}}], "agreement_of_the_methods": "Each of the defect's volumes and slopes has 3 methods. Of the 10 that aren't close to zero, they differ on the sign of 1 (the uniaxial slope for the charge 0 on [1 1 0]), and their range is a median 14% of the largest size. They agree on the order of the charges' volumes. With r²SCAN in a supercell of 330 sites with its own shape and k-point, the relaxation volume of the charge 0 is 7.1 Å³ against 7.5, which differs by 3% of the host's volume per atom. Its dipole's components change by up to 7.5 eV and its principal values by 9.5, of at most 17.0, so its shape and the slopes that follow from it aren't settled. With r²SCAN in a supercell of 330 sites with its own shape and k-point, the relaxation volume of the charge -2 is 5.7 Å³ against 5.7, which differs by 0% of the host's volume per atom. Its dipole's components change by up to 0.1 eV and its principal values by 0.1, of at most 7.2.", "series_in_HSE06": {"hydrostatic_pressure": {"volume_change_%": [-1.5, 0.0, 1.5], "pressure_GPa": [3.1, 0.0, -2.89], "band_gap_eV": [5.426, 5.456, 5.486], "charge_0": {"change_in_formation_energy_meV": [148, 0, -154], "mean_distance_from_Ca_to_its_5_nearest_O_Å": [2.411, 2.421, 2.43], "mean_distance_from_Mg_to_its_5_nearest_O_Å": [1.957, 1.969, 1.981]}, "charge_-2": {"change_in_formation_energy_meV": [113, 0, -116], "mean_distance_from_Ca_to_its_9_nearest_O_Å": [2.629, 2.642, 2.654], "mean_distance_from_Mg_to_its_6_nearest_O_Å": [1.982, 1.996, 2.011]}, "(0/-2)_above_the_valence_band_eV": [0.672, 0.689, 0.708]}, "biaxial_strain_on_(0 0 1)": {"strain_%": [-2.0, -1.0, 0.0, 1.0, 2.0], "stress_GPa": [-9.81, -4.72, 0.0, 4.4, 8.5], "volume_change_per_unit_strain": 1.55, "band_gap_eV": [5.244, 5.36, 5.456, 5.516, 5.526], "rise_of_the_valence_top_beyond_its_mean_slope_meV": [13, 3, 0, 23, 87], "charge_0": {"change_in_formation_energy_meV": [null, 49, 0, -211, null], "mean_distance_from_Ca_to_its_5_nearest_O_Å": [null, 2.406, 2.421, 2.549, null], "mean_distance_from_Mg_to_its_5_nearest_O_Å": [null, 1.953, 1.969, 2.001, null]}, "charge_-2": {"change_in_formation_energy_meV": [153, 112, 0, -174, -441], "mean_distance_from_Ca_to_its_9_nearest_O_Å": [2.678, 2.636, 2.642, 2.649, 2.658], "mean_distance_from_Mg_to_its_6_nearest_O_Å": [1.969, 1.979, 1.996, 2.014, 2.032]}, "(0/-2)_above_the_valence_band_eV": [null, 0.72, 0.689, 0.708, null]}, "uniaxial_stress_along_[1 0 0]_unless_another_is_named": {"strain_%": [-1.0, 0.0, 1.0], "stress_GPa": [-2.82, 0.0, 3.0], "volume_change_per_unit_strain": 0.34, "band_gap_eV": [4.99, 5.456, 5.163], "rise_of_the_valence_top_beyond_its_mean_slope_meV": [78, 0, 32], "charge_0": {"direction": ["[1 0 0]", null, "[0 1 0]"], "change_in_formation_energy_meV": [-12, 0, -79], "mean_distance_from_Ca_to_its_5_nearest_O_Å": [2.415, 2.421, 2.429], "mean_distance_from_Mg_to_its_5_nearest_O_Å": [1.967, 1.969, 1.973]}, "charge_-2": {"change_in_formation_energy_meV": [-128, 0, -94], "mean_distance_from_Ca_to_its_9_nearest_O_Å": [2.646, 2.642, 2.649], "mean_distance_from_Mg_to_its_6_nearest_O_Å": [1.993, 1.996, 2.001]}, "(0/-2)_above_the_valence_band_eV": [0.632, 0.689, 0.682]}}, "run_times": ["HSE06 relaxation and search for lower states of the perfect supercell, in the DFT code (160 atoms): 37 s on one H200.", "HSE06 relaxation and search for lower states, in the DFT code, 5 runs (160 atoms): 32 to 39 s each on one H100.", "HSE06 relaxations and searches for lower states under strain of the perfect supercell, in the DFT code, 4 runs (160 atoms): 52 to 96 s each on one H200.", "HSE06 relaxations and searches for lower states under strain, in the DFT code, 3 runs (160 atoms): 194 to 256 s each on one H100.", "DD-r²SCAN relaxation and search for lower states of the perfect supercell, in the DFT code (160 atoms): 49 s on one H200.", "DD-r²SCAN relaxation and search for lower states, in the DFT code, 2 runs (160 atoms): 47 to 49 s each on one H100.", "r²SCAN relaxation and search for lower states of the perfect supercell, in the DFT code (160 atoms): 339 s on 8 vCPUs (AMD EPYC).", "r²SCAN relaxation and search for lower states, in the DFT code, 2 runs (160 atoms): 293 to 305 s each on 8 vCPUs (AMD EPYC 9755).", "r²SCAN relaxation and search for lower states of the perfect supercell, in the DFT code (330 atoms): 1,852 s on 16 vCPUs (Intel Xeon).", "r²SCAN relaxation and search for lower states, in the DFT code, 2 runs (330 atoms): 904 to 929 s each on 16 vCPUs (AMD EPYC 9755, Intel Xeon 6975P-C)."]}